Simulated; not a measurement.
{"formula": "FrNa4Hg3F12", "space_group": "Im-3", "property": "magnetic ground state among collinear orders", "method": {"name": "r²SCAN", "program": "dft", "known_error": "On oxides and halides that come out as metals without a U in our tests, it told rightly whether a magnet has a net moment or is an antiferromagnet in 25 of 44, and gave moments to 32 of 38 that have no magnetic order."}, "notes": ["The moments are spins alone, and a site's is that within a sphere whose radius is about 0.4 of its atom's shortest bond.", "The values with spin–orbit coupling rest on a further run, with no atom moved and the spins started along c. All the others leave it out.", "Nearly all the compounds of Fr from which the hull is built are copies of like elements' compounds, so a missing competing phase is likelier than usual.", "Without a U, r²SCAN can turn an insulating oxide or halide with moments into a metal.", "r²SCAN can give a metal moments that are too large, or that the real one lacks, and can choose the wrong order."], "caution": "Some of these results are doubtful; see the notes after them.", "structure": {"cell": {"a": 8.457}, "sites": [["Fr", "2a", 0, 0, 0], ["Na", "8c", 0.25, 0.25, 0.25], ["Hg", "6b", 0, 0.5, 0.5], ["F", "24g", 0, 0.1846, 0.3233]], "relaxed_in": "r²SCAN", "starting_structure": "a guess, made by putting other elements into another crystal's structure, with its cell estimated from like compounds, by learned potentials and a fit to DFT's volumes"}, "values": {"magnetic_order": "ferromagnetic", "kind_of_order_is_decided_in_this_method": false, "net_moment_μB_per_formula_unit": 1.0, "magnetisation_T": 0.039, "site_moments_μB": {"Hg": 0.11, "F": 0.06}, "spin_polarisation_at_fermi_level_percent": -100, "whole_band_gap_of_the_insulating_spin_eV": 3.09, "with_spin_orbit": {"net_spin_moment_μB_per_formula_unit": 0.96}, "without_it_on_the_same_k_points": {"net_spin_moment_μB_per_formula_unit": 1.0}, "list_of_orders": [{"order": "parallel spins", "energy_meV_per_magnetic_atom": 0}, {"order": "no moments", "energy_meV_per_magnetic_atom": 26}]}, "ground_state": {"method": "r²SCAN", "program": "dft", "energy_above_hull_meV_per_atom": 23}, "notes_on_the_results": {"notes": ["By their coarse meshes of k-points, the list's energies can be several meV off.", "The polarisation is averaged over about 0.1 eV, and is negative since it favours the minority spin.", "The magnetic order is undecided, since a rougher run with opposed spins, which are slight within the atomic spheres, ended near or below parallel spins and wasn't followed up. The values are for the lowest of the other states.", "No state is clearly lower than this one, of those found from five collinear starts. The list's distances and energies, per Hg, are from rougher runs with fewer k-points, on the structure relaxed from parallel spins. With the full k-points, and relaxed only where that promised a gain, the best other state lies 26 meV per Hg higher. One rougher run, whose opposed spins are slight within the atomic spheres, ended 0.2 meV per Hg above parallel spins, and isn't counted among the other states. So parallel spins may lead by less or not at all.", "The ground state's Fermi level lies less than 0.1 eV above a gap of about 0.3 eV, with 2 electrons between them for every 20 atoms, and less than 0.1 eV below a gap of about 2.7 eV, with 1 hole between them for every 20 atoms. A functional without exact exchange, or a high symmetry, can spread out a carrier that the real crystal traps. It is a half-metal, with its gap in the majority spin."]}}